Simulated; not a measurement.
{"reaction": "Sc(N(CH3)2)3 + Al(CH3)3 → Sc(N(CH3)2)2(CH3) + Al(N(CH3)2)(CH3)2", "what": "Exchange of ligands in the gas: N(CH3)2 on Sc changes places with CH3 on the Al of Al(CH3)3.", "about": "One reaction of two uncharged molecules in the gas. The first is a precursor for atomic layer or chemical vapour deposition, a fragment of one or the product of its earlier exchanges, and the other a co-reactant, etchant, by-product or radical that it may meet. Such reactions run where doses overlap, and are only analogues of those on a surface. The reaction was listed by rule, so the same pair may react faster in another way, and its molecules may never have been made. Each is taken as a monomer, though some, such as BH3 and many of Al's, dimerise. Formulas show which atoms are joined, and no multiple bonds.", "method": {"program": "PySCF 2.15.1, in Gaussian basis sets with density fitting. Elements beyond Kr have scalar-relativistic core potentials, and lighter ones no relativity.", "search": "The learned potential OrbMol-v2 searched each molecule's shapes, conformers and spins. It sought the path from random guesses with the bonds half made, and by drawing the free molecules together, and followed each saddle down on both sides. Isomers of one complex are taken to interconvert freely.", "structures": "The lowest few forms of each molecule and the lowest path's saddles were relaxed in ωB97X-D3(BJ), in def2-TZVP with def2-SVP on C and H. So were that path's intermediates, and the reactants' complex and the deepest one where the potential binds them by over 34 kJ/mol, in one whole spin. That functional also gave the harmonic vibrations (by finite differences), the dipoles, the Mayer bond orders and the Hirshfeld charges, whose free atoms are spherical, spin-restricted Hartree–Fock ones.", "energies": "Single points on those structures in def2-TZVPD, with no counterpoise correction. ωB97M-V is the main method, and each molecule has the spin that is lowest in it. Open shells are unrestricted, and so is a singlet saddle, pair's complex or molecule with a partly filled d shell, where ωB97X-D3(BJ) finds that lower. Those states were tested for stability only in that functional, from which the others start. The d⁰ molecules of Cr, Ru and Os were tested too, unless a doubt says otherwise, but are taken as open shells only where all four functionals prefer that by 8 kJ/mol or more, since exact exchange favours it. Other singlet molecules are restricted and untested. r²SCAN has no exact exchange, and usually puts barriers too low. Spin–orbit coupling is left out, but for the levels of free O, OH and halogen atoms, which are from separate first-order PBE0 runs in our DFT code.", "thermal_terms": "Ideal gases at 1 bar, of rigid rotors with unscaled harmonic vibrations, each in one conformer. The entropy of modes under about 100 cm⁻¹ is damped by Grimme's formula. All the methods share these terms.", "rates": "Transition-state theory from the free reactants over each saddle, with Eckart's tunnelling. That is in series with their meeting, as hard spheres 5 Å across, and with the products' parting, by detailed balance with such a meeting (or for a single product, with its falling apart at kT/h). They're forward rates, in the limit of high pressure, with any complex in a steady state. An error of 10 kJ/mol changes one eightfold at 300 °C. The shared entropies' error can be tenfold too, and isn't in the spread."}, "known_errors": ["Against measurements on small molecules, ωB97M-V missed three of our five marks. Its reaction enthalpies are off by 7 kJ/mol on average (8%) in 27 cases with no transition metal, which passed, and by 20 (24%) in 14 with one, which missed. Its 16 rates of abstraction are off threefold on average, which passed. Its 12 other rates are off twentyfold, and their changes between like cases by 106%, which missed. The worst are its only two of transition metals: Ti(NMe2)4 with NH3 is ten million times too slow, for no known reason, and Fe(CO)4 with H2, which changes spin, 20,000 times too fast. Its 20 activation energies are off by 7 kJ/mol (42%), which missed. In that order CCSD(T), which lacks that Ti case, is off by 6%, 16%, elevenfold, eightfold and 21%. Four more cases have no calculated rate. Nearly all the rates are of silanes and germanes, and none is of Mo, W, Ru, Rh or Ir, nor of an exchange between centres, a silylation, an addition to an oxo or a transfer of O.", "In 47 random cases with a rate, most of them small, a separate search from other random starts gave one over ten times higher in 1 (2%), by 300,000 times, and over ten times lower in 2.", "DFT refines only the potential's lowest saddle for a stage, unless that fails. "], "molecules": {"Sc(N(CH3)2)3": {"spin": "singlet", "reacting_bonds": ["Sc–N 2.00 Å, order 0.88"], "charges_e": ["Sc +0.68"], "dipole_D": 0.02, "symmetry_number": 6}, "Al(CH3)3": {"spin": "singlet", "reacting_bonds": ["Al–C 1.96 Å, order 1.05"], "dipole_D": 0.01, "symmetry_number": 6}, "Sc(N(CH3)2)2(CH3)": {"spin": "singlet", "reacting_bonds": ["Sc–C 2.22 Å, order 0.96"], "charges_e": ["Sc +0.71"], "dipole_D": 1.21, "symmetry_number": 2}, "Al(N(CH3)2)(CH3)2": {"spin": "singlet", "reacting_bonds": ["Al–N 1.78 Å, order 1.14"], "charges_e": ["Al +0.57"], "dipole_D": 0.17, "symmetry_number": 2}}, "reaction_enthalpy_at_298_K_kJ_mol": {"ωB97M-V": 13.2, "PW6B95-D3(BJ)": 15.8, "PBE0-D3(BJ)": 17.4, "r²SCAN-D4": 16.6, "range": "4.2 kJ/mol, 27% of their mean size", "signs": "agree"}, "of_which_zero_point_kJ_mol": 0.9, "reaction_entropy_at_298_K_J_mol_K": 6.2, "ωB97M-V_reaction_free_energy_at_1_bar_kJ_mol": {"100 °C": 10.5, "200 °C": 9.3, "300 °C": 7.9, "400 °C": 6.4}, "paths": [{"whole_spin": "singlet", "tries": 88, "path": "The lowest found. A lower one may exist.", "stages": [{"no_barrier": "On the potential the free reactants can fall together into an intermediate with both the old and the new bonds with no barrier. ωB97X-D3(BJ) single points at 26 places on that approach, from +5 to -238 kJ/mol over those molecules in their lowest spins, show none over 4 kJ/mol, though one between two of them wouldn't show, and that functional and basis tend to bind more than ωB97M-V does."}, {"no_barrier": "On the potential the free products can fall together into an intermediate with both the old and the new bonds with no barrier. ωB97X-D3(BJ) single points at 26 places on that approach, from +6 to -252 kJ/mol over those molecules in their lowest spins, show none over 4 kJ/mol, though one between two of them wouldn't show, and that functional and basis tend to bind more than ωB97M-V does."}], "lowest_complexes_found": [{"what": "the products' complex", "enthalpy_over_the_free_reactants_at_298_K_kJ_mol": {"ωB97M-V": -229.1, "PW6B95-D3(BJ)": -222.6, "PBE0-D3(BJ)": -222.6, "r²SCAN-D4": -221.0, "range": "8.1 kJ/mol, 4% of their mean size", "signs": "agree"}, "entropy_at_298_K_J_mol_K": -206.2, "parting": ["Sc–N 2.18 Å, order 0.50", "Al–C 4.67 Å, order 0.00"], "forming": ["Sc–C 2.21 Å, order 1.05", "Al–N 1.96 Å, order 0.57"], "other_bonds_between_the_two": ["N–Al 1.96 Å, order 0.57"], "charge_on_the_first_reactants_atoms_e": 0.28}, {"what": "an intermediate with both the old and the new bonds", "enthalpy_over_the_free_reactants_at_298_K_kJ_mol": {"ωB97M-V": -194.6, "PW6B95-D3(BJ)": -195.3, "PBE0-D3(BJ)": -194.1, "r²SCAN-D4": -194.6, "range": "1.2 kJ/mol, 1% of their mean size", "signs": "agree"}, "entropy_at_298_K_J_mol_K": -207.8, "parting": ["Sc–N 2.18 Å, order 0.49", "Al–C 2.10 Å, order 0.64"], "forming": ["Sc–C 2.34 Å, order 0.56", "Al–N 1.95 Å, order 0.57"], "charge_on_the_first_reactants_atoms_e": 0.09}]}], "rates": {"no_saddle": "The methods enter only by the reaction's free energy, so their agreement says nothing of the rate's error.", "°C": [100, 200, 300, 400], "log10_rate_constant_cm3_per_molecule_and_s": {"ωB97M-V": [-11.0, -10.6, -10.2, -10.0], "PW6B95-D3(BJ)": [-11.4, -10.8, -10.5, -10.2], "PBE0-D3(BJ)": [-11.6, -11.0, -10.6, -10.3], "r²SCAN-D4": [-11.5, -10.9, -10.5, -10.2], "range": [0.6, 0.4, 0.4, 0.3]}, "ωB97M-V_log10_chance_per_collision": [-1.5, -1.1, -0.8, -0.6], "ωB97M-V_limited_at_300_°C_by": "the products' parting, so this is only a ceiling, and the need to line up can make the real rate far lower"}, "doubts": ["Some of these results are doubtful; see the notes after them."], "notes_on_the_results": {"doubts": ["At 100 °C and 1 bar a complex's free energy in ωB97M-V is 153 kJ/mol under both the free reactants' and the products'. So once collisions have cooled it the pair can be held there, and the products may come far more slowly than this rate, which counts only free reactants."]}, "run_times": ["search over shapes, conformers and spins, with the learned potential OrbMol-v2 (28 atoms): 89 s on 16 vCPUs (AMD EPYC).", "ωB97X-D3(BJ) relaxations and vibrations, and single points in four functionals, in PySCF (28 atoms): 1,574 s on 16 vCPUs (AMD EPYC).", "search over shapes, conformers and spins, with the learned potential OrbMol-v2, 3 runs (13 to 23 atoms): 26 to 65 s each on 4 vCPUs (AMD EPYC).", "ωB97X-D3(BJ) relaxations and vibrations, and single points in four functionals, in PySCF (13 atoms): 320 s on 4 vCPUs (AMD EPYC).", "ωB97X-D3(BJ) relaxations and vibrations, and single points in four functionals, in PySCF, 2 runs (18 to 23 atoms): 494 to 1,714 s each on 8 vCPUs (AMD EPYC, Intel Xeon).", "search for a reaction's path, with the learned potential OrbMol-v2 (41 atoms): 1,555 s on 16 vCPUs (Intel Xeon).", "ωB97X-D3(BJ) single points along a path, in PySCF, 2 runs (41 atoms): 1,253 to 1,441 s each on 32 vCPUs (AMD EPYC).", "ωB97X-D3(BJ) relaxation of a complex, its vibrations, and single points in four functionals, in PySCF, 2 runs (41 atoms): 5,644 to 8,361 s each on 32 vCPUs (AMD EPYC)."]}